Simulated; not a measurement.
{"reaction": "Ta(CH3)3Cl2 + Cl → Ta(CH2)(CH3)2Cl2 + HCl", "what": "Abstraction in the gas: Cl takes H from C.", "about": "One reaction of two uncharged molecules in the gas. The first is a precursor for atomic layer or chemical vapour deposition, a fragment of one or the product of its earlier exchanges, and the other a co-reactant, etchant, by-product or radical that it may meet. Such reactions run where doses overlap, and are only analogues of those on a surface. The reaction was listed by rule, so the same pair may react faster in another way, and its molecules may never have been made. Each is taken as a monomer, though some, such as BH3 and many of Al's, dimerise. Formulas show which atoms are joined, and no multiple bonds.", "method": {"program": "PySCF 2.15.1, in Gaussian basis sets with density fitting. Elements beyond Kr have scalar-relativistic core potentials, and lighter ones no relativity.", "search": "The learned potential OrbMol-v2 searched each molecule's shapes, conformers and spins. It sought the path from random guesses with the bonds half made, and by drawing the free molecules together, and followed each saddle down on both sides. Isomers of one complex are taken to interconvert freely.", "structures": "The lowest few forms of each molecule and the lowest path's saddles were relaxed in ωB97X-D3(BJ), in def2-TZVP with def2-SVP on C and H. So were that path's intermediates, and the reactants' complex and the deepest one where the potential binds them by over 34 kJ/mol, in one whole spin. That functional also gave the harmonic vibrations (by finite differences), the dipoles, the Mayer bond orders and the Hirshfeld charges, whose free atoms are spherical, spin-restricted Hartree–Fock ones.", "energies": "Single points on those structures in def2-TZVPD, with no counterpoise correction. ωB97M-V is the main method, and each molecule has the spin that is lowest in it. Open shells are unrestricted, and so is a singlet saddle, pair's complex or molecule with a partly filled d shell, where ωB97X-D3(BJ) finds that lower. Those states were tested for stability only in that functional, from which the others start. The d⁰ molecules of Cr, Ru and Os were tested too, unless a doubt says otherwise, but are taken as open shells only where all four functionals prefer that by 8 kJ/mol or more, since exact exchange favours it. Other singlet molecules are restricted and untested. r²SCAN has no exact exchange, and usually puts barriers too low. Spin–orbit coupling is left out, but for the levels of free O, OH and halogen atoms, which are from separate first-order PBE0 runs in our DFT code.", "CCSD(T)": "On restricted Hartree–Fock orbitals with a frozen core, in def2-TZVPP, plus MP2's change on going to def2-QZVPP. It isn't extrapolated to a complete basis. Transition metals' outer s and p shells, and the d shells of Ga to Br and In to I, are correlated in these valence bases with no counterpoise correction, which overbinds their saddles and complexes (by up to 26 kJ/mol, or 39%, in a few tests in MP2).", "thermal_terms": "Ideal gases at 1 bar, of rigid rotors with unscaled harmonic vibrations, each in one conformer. The entropy of modes under about 100 cm⁻¹ is damped by Grimme's formula. All the methods share these terms.", "rates": "Transition-state theory from the free reactants over each saddle, with Eckart's tunnelling. That is in series with their meeting, as hard spheres 5 Å across, and with the products' parting, by detailed balance with such a meeting (or for a single product, with its falling apart at kT/h). They're forward rates, in the limit of high pressure, with any complex in a steady state. An error of 10 kJ/mol changes one eightfold at 300 °C. The shared entropies' error can be tenfold too, and isn't in the spread."}, "known_errors": ["Against measurements on small molecules, ωB97M-V missed three of our five marks. Its reaction enthalpies are off by 7 kJ/mol on average (8%) in 27 cases with no transition metal, which passed, and by 20 (24%) in 14 with one, which missed. Its 16 rates of abstraction are off threefold on average, which passed. Its 12 other rates are off twentyfold, and their changes between like cases by 106%, which missed. The worst are its only two of transition metals: Ti(NMe2)4 with NH3 is ten million times too slow, for no known reason, and Fe(CO)4 with H2, which changes spin, 20,000 times too fast. Its 20 activation energies are off by 7 kJ/mol (42%), which missed. In that order CCSD(T), which lacks that Ti case, is off by 6%, 16%, elevenfold, eightfold and 21%. Four more cases have no calculated rate. Nearly all the rates are of silanes and germanes, and none is of Mo, W, Ru, Rh or Ir, nor of an exchange between centres, a silylation, an addition to an oxo or a transfer of O.", "In 47 random cases with a rate, most of them small, a separate search from other random starts gave one over ten times higher in 1 (2%), by 300,000 times, and over ten times lower in 2.", "DFT refines only the potential's lowest saddle for a stage, unless that fails. "], "molecules": {"Ta(CH3)3Cl2": {"spin": "singlet", "reacting_bonds": ["C–H 1.10 Å, order 0.93"], "charges_e": ["Ta +0.68", "C -0.27"], "dipole_D": 0.05, "symmetry_number": 6}, "Cl": {"spin": "doublet", "dipole_D": 0.0, "symmetry_number": 1}, "Ta(CH2)(CH3)2Cl2": {"search": "This form is from a further search, which made its ligands change places. It's 20 kJ/mol under the first search's in ωB97M-V, from which the path was sought.", "spin": "doublet", "charges_e": ["Ta +0.65"], "dipole_D": 0.53, "symmetry_number": 2}, "HCl": {"spin": "singlet", "reacting_bonds": ["Cl–H 1.28 Å, order 0.99"], "charges_e": ["Cl -0.13"], "dipole_D": 1.26, "symmetry_number": 1}}, "reaction_enthalpy_at_298_K_kJ_mol": {"ωB97M-V": -24.3, "PW6B95-D3(BJ)": -27.5, "PBE0-D3(BJ)": -30.4, "r²SCAN-D4": -40.8, "CCSD(T)": -20.0, "range": "20.8 kJ/mol, 73% of their mean size", "signs": "agree"}, "of_which_zero_point_kJ_mol": -16.7, "reaction_entropy_at_298_K_J_mol_K": 38.4, "ωB97M-V_reaction_free_energy_at_1_bar_kJ_mol": {"100 °C": -38.8, "200 °C": -42.9, "300 °C": -47.0, "400 °C": -51.2}, "paths": [{"whole_spin": "doublet", "tries": 244, "path": "The lowest found. A lower one may exist.", "stages": [{"saddle_between": "the reactants' complex and the products' complex, by descents on the potential, whose saddle is like this one", "imaginary_mode_cm-1": "699i", "enthalpy_over_the_free_reactants_at_298_K_kJ_mol": {"ωB97M-V": -17.8, "PW6B95-D3(BJ)": -28.8, "PBE0-D3(BJ)": -37.1, "r²SCAN-D4": -54.1, "CCSD(T)": -17.9, "range": "36.3 kJ/mol, 117% of their mean size", "signs": "agree"}, "of_which_zero_point_kJ_mol": -16.5, "entropy_at_298_K_J_mol_K": -116.1, "parting": ["C–H 1.35 Å, order 0.44"], "forming": ["Cl–H 1.50 Å, order 0.53"], "other_bonds_between_the_two": ["Ta–Cl 3.17 Å, order 0.24"], "charge_on_the_first_reactants_atoms_e": 0.14, "spin_on_them": 0.67, "structure_Å": "Ta 0.00 0.00 0.00; C 1.98 0.73 0.28; H 2.14 1.69 -0.23; H 2.67 -0.01 -0.16; H 2.23 0.83 1.35; C -1.41 1.36 0.84; H -2.08 1.80 0.10; H -1.99 0.93 1.67; H -0.74 2.15 1.25; C -0.23 -1.92 -1.05; H -0.13 -1.99 -2.15; H -0.04 -2.88 -0.55; H -1.54 -1.68 -0.84; Cl -0.11 0.98 -2.09; Cl 0.14 -1.26 1.94; Cl -2.91 -1.17 -0.48"}], "lowest_complexes_found": [{"what": "the reactants' complex", "enthalpy_over_the_free_reactants_at_298_K_kJ_mol": {"ωB97M-V": -27.5, "PW6B95-D3(BJ)": -42.2, "PBE0-D3(BJ)": -40.1, "r²SCAN-D4": -47.0, "range": "19.5 kJ/mol, 50% of their mean size", "signs": "agree"}, "entropy_at_298_K_J_mol_K": -120.0, "parting": ["C–H 1.10 Å, order 0.93"], "forming": ["Cl–H 2.84 Å, order 0.00"], "other_bonds_between_the_two": ["Ta–Cl 2.56 Å, order 0.53", "Cl–Cl 2.49 Å, order 0.48"], "charge_on_the_first_reactants_atoms_e": 0.03, "spin_on_them": 0.5}]}], "rates": {"°C": [100, 200, 300, 400], "log10_rate_constant_cm3_per_molecule_and_s": {"ωB97M-V": [-10.1, -10.4, -10.5, -10.6], "PW6B95-D3(BJ)": [-9.5, -9.5, -9.7, -9.9], "PBE0-D3(BJ)": [-9.4, -9.4, -9.4, -9.5], "r²SCAN-D4": [-9.4, -9.4, -9.3, -9.3], "CCSD(T)": [-10.1, -10.4, -10.5, -10.6], "range": [0.7, 1.0, 1.2, 1.3]}, "ωB97M-V_log10_chance_per_collision": [-0.7, -1.0, -1.2, -1.3], "ωB97M-V_limited_at_300_°C_by": "a saddle", "ωB97M-V_tunnelling_factor_at_the_highest_saddle": [1.0, 1.0, 1.0, 1.0]}, "doubts": ["Some of these results are doubtful; see the notes after them."], "notes_on_the_results": {"doubts": ["Its highest saddle lies below the free reactants in electronic energy, where transition-state theory overstates the rate. No barrier was sought on the way into the complex before it."]}, "run_times": ["search over shapes, conformers and spins, with the learned potential OrbMol-v2, 3 runs (2 to 15 atoms): 10 to 43 s each on 4 vCPUs (AMD EPYC).", "ωB97X-D3(BJ) relaxations and vibrations, and single points in four functionals, in PySCF, 2 runs (14 to 15 atoms): 556 to 1,160 s each on 8 vCPUs (AMD EPYC, Intel Xeon).", "ωB97X-D3(BJ) relaxations and vibrations, and single points in four functionals, in PySCF, 2 runs (1 to 2 atoms): 4 to 8 s each on 4 vCPUs (AMD EPYC).", "search for a reaction's path, with the learned potential OrbMol-v2, 2 runs (16 atoms): 227 to 435 s each on 16 vCPUs (AMD EPYC, Intel Xeon).", "ωB97X-D3(BJ) saddle search and vibrations, and single points in four functionals, in PySCF (16 atoms): 2,103 s on 8 vCPUs (AMD EPYC).", "ωB97X-D3(BJ) relaxation of a complex, its vibrations, and single points in four functionals, in PySCF (16 atoms): 1,424 s on 8 vCPUs (AMD EPYC).", "CCSD(T) in a triple-zeta basis, and MP2 in that and a quadruple-zeta one, in PySCF, 2 runs (14 to 16 atoms): 9,853 to 19,062 s each on 32 vCPUs (AMD EPYC, Intel Xeon).", "CCSD(T) in a triple-zeta basis, and MP2 in that and a quadruple-zeta one, in PySCF (15 atoms): 2,307 s on 16 vCPUs (AMD EPYC).", "CCSD(T) in a triple-zeta basis, and MP2 in that and a quadruple-zeta one, in PySCF, 2 runs (1 to 2 atoms): 4 s each on 4 vCPUs (AMD EPYC).", "search for forms with the ligands in other places, with the learned potential OrbMol-v2 (14 atoms): 40 s on 4 vCPUs (AMD EPYC).", "ωB97X-D3(BJ) relaxations and vibrations, and single points in four functionals, in PySCF (14 atoms): 742 s on 16 vCPUs (AMD EPYC)."]}